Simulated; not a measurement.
{"formula": "ScAuP2", "space_group": "P4/nmm", "property": "orbital make-up of the electronic states", "method": {"name": "r²SCAN, with Löwdin's projections of the states", "program": "our DFT code", "known_error": "In our tests on 61 crystals, our DFT code and VASP agreed within 0.05 eV on a centre and 1 point on a share nine times in ten, but another choice of orbitals often changes a share by 10 to 60% of itself, and typically moves a centre by 0.1 eV, or by 0.3 for an early metal's d and 0.7 for a metal's p."}, "notes": ["Our DFT code projects the states on free atoms' orbitals, made orthogonal by Löwdin's method, and our own script averages over energy, so counts and shares are approximate.", "A shell's centre is the mean energy of the middle 80% of its filled states, over all its element's atoms, and its marks are the means around their 10% and 90% points. Its count includes its share of the bonds, so a formally empty shell has one too.", "Energies are from the Fermi level, and states are counted down to −12 eV, or −17 for Sc 3d and P 3p. A shell may have gaps between its marks, so its centre is a mean and needn't be a level. Weight in a distant band can pull a mark far out, and the centre too.", "Densities of states are of both spins, and are converged to about 5%, except beside narrow peaks and in dips. Those at the Fermi level are averaged over about 0.1 eV, so beside a steep edge they take in its tail.", "The rest of the states lies in shells that aren't named, such as most elements' outer s, or in no orbital, as between the atoms. Most metals' empty p shells aren't projected on, so their neighbours' counts and shares take in part of that weight.", "The d shell of Sc is wide enough to take in part of the neighbours' states, so its weight in the filled states and at the Fermi level can be too high.", "These states are calculated without spin–orbit coupling, which would split Au 5d."], "structure": {"origin_choice": 2, "cell": {"a": 3.734, "c": 9.827}, "sites": [["Sc", "2c", 0.25, 0.25, 0.2843], ["Au", "2a", 0.75, 0.25, 0], ["P", "2b", 0.75, 0.25, 0.5], ["P", "2c", 0.25, 0.25, 0.7972]], "relaxed_in": "r²SCAN", "starting_structure": "a guess, made by putting other elements into a known structure and scaling its cell"}, "values": {"filled_shells": {"Sc 3d": {"electrons_per_atom": 1.9, "centre_eV": -2.46, "lower_mark_eV": -8.2, "upper_mark_eV": -0.5}, "Au 5d": {"electrons_per_atom": 9.7, "centre_eV": -4.75, "lower_mark_eV": -6.9, "upper_mark_eV": -2.1}, "P 3p": {"electrons_per_atom": 3.7, "centre_eV": -3.22, "lower_mark_eV": -7.0, "upper_mark_eV": -0.6}}, "states_at_the_fermi_level_per_eV_per_atom": 0.31, "mean_states_per_eV_per_atom_in_ranges_from_the_fermi_level": {"−1.5 to 0 eV": 0.57, "−0.3 to 0 eV": 0.42, "0 to 0.3 eV": 0.19, "0 to 1.5 eV": 0.18}, "shares_at_the_fermi_level_percent": {"P 3p": 64, "Sc 3d": 18, "Au 5d": 8, "the rest": 10}, "states_at_the_fermi_level_per_eV_per_atom_of_its_element": {"Sc 3d": 0.22, "Au 5d": 0.097, "P 3p": 0.4}}, "ground_state": {"method": "r²SCAN", "program": "our DFT code", "energy_above_hull_meV_per_atom": 311, "magnetic_order": "none"}, "notes_on_the_results": {"notes": ["Within 1.5 eV of the Fermi level the density of states, per eV and atom and averaged over about 0.1 eV, is highest (1.03) at −0.70 eV. It stays above half of that from −0.93 to −0.38 eV. Within 1.5 eV of the Fermi level it is lowest (0.11) at +0.45 eV.", "The remaining notes are on the crystal's structure and ground state.", "The crystal's relaxation began in space group Cmme with 8 atoms in the primitive cell, and ended within 0.03 Å of the higher symmetry of space group P4/nmm."]}, "run_times": {"this_property": ["Our DFT code, r²SCAN single point with density of states (8 atoms, 400 k-points, 2,268-point k-mesh for the density of states): 10 s on 16 vCPUs (AMD EPYC)."]}}